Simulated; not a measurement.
{"series": "Adsorption of the fluorocarbons on GaN(0001), with NH₂ on three in four of the top Ga atoms and NH₃ on the rest", "what_changes": "the carbon frame", "about": "These values are gathered from the members' own records, and the series may have further members that aren't given here. A pair of members is compared in the methods that have both. The methods disagree on it if two put it in opposite orders, each by more than any stated margin, and it's otherwise too close to tell if one is within that margin. Signs are counted likewise. A percentage is null where the mean size is within the margin. Agreement between methods doesn't show that they're right.", "quantities": [{"quantity": "adsorption energy, in eV", "methods_and_checks": ["Plane-wave PAW DFT, with one adsorbate in a periodic slab's cell. A learned potential proposed the poses, r²SCAN+rVV10 relaxed the best, and the other functionals took its lowest structure, which they relaxed again on metals and left as it was elsewhere, so another form may be lower in them. Each value is for the lowest structure found in which the adsorbate stays whole, counted from the clean slab and the free adsorbate, and is negative for binding. A member that reacted in every start, or in effect in its lowest structure, is missing. Reactions weren't searched for and no barrier was calculated, so a member with no remark on a lower product may be only metastable too. Members can also differ in their cell, as each one's coverage shows, and unlike surfaces in their slab's thickness and in how fully they're ended."], "members": [{"member": "CF4", "note": "1.0 per nm²; no bond to the surface; its class is unchecked against measurements", "r²SCAN+rVV10": -0.22, "rev-vdW-DF2": -0.15, "RPBE-D3": -0.12, "HSE06-D3": -0.14, "ωB97M-V": -0.21}, {"member": "C4F6", "note": "1.0 per nm²; no bond to the surface; the search also met a lower product of a reaction, at -2.41 eV in r²SCAN+rVV10; its class is unchecked against measurements", "r²SCAN+rVV10": -0.52, "rev-vdW-DF2": -0.35, "RPBE-D3": -0.31, "HSE06-D3": -0.37, "ωB97M-V": -0.47}, {"member": "C4F8", "note": "1.0 per nm²; no bond to the surface; its class is unchecked against measurements", "r²SCAN+rVV10": -0.4, "rev-vdW-DF2": -0.26, "RPBE-D3": -0.22, "HSE06-D3": -0.26, "ωB97M-V": -0.39}], "agreement": {"margin": 0.05, "all methods": {"on_each_member's_sign": {"agree": 3, "disagree": 0}, "on_each_pair's_order": {"agree": 3, "disagree": 0}}, "rev-vdW-DF2 against r²SCAN+rVV10": {"on_each_member's_sign": {"agree": 3, "disagree": 0}, "on_each_pair's_order": {"agree": 3, "disagree": 0}, "mean_difference": 0.127, "mean_absolute_difference_as_percent_of_the_mean_size": 33.3, "mean_absolute_difference_in_changes_between_members_as_percent_of_their_mean_size": 33.3}, "RPBE-D3 against r²SCAN+rVV10": {"on_each_member's_sign": {"agree": 3, "disagree": 0}, "on_each_pair's_order": {"agree": 3, "disagree": 0}, "mean_difference": 0.163, "mean_absolute_difference_as_percent_of_the_mean_size": 43.0, "mean_absolute_difference_in_changes_between_members_as_percent_of_their_mean_size": 36.7}, "HSE06-D3 against r²SCAN+rVV10": {"on_each_member's_sign": {"agree": 3, "disagree": 0}, "on_each_pair's_order": {"agree": 3, "disagree": 0}, "mean_difference": 0.123, "mean_absolute_difference_as_percent_of_the_mean_size": 32.5, "mean_absolute_difference_in_changes_between_members_as_percent_of_their_mean_size": 23.3}, "ωB97M-V against r²SCAN+rVV10": {"on_each_member's_sign": {"agree": 3, "disagree": 0}, "on_each_pair's_order": {"agree": 3, "disagree": 0}, "mean_difference": 0.0233, "mean_absolute_difference_as_percent_of_the_mean_size": 6.1, "mean_absolute_difference_in_changes_between_members_as_percent_of_their_mean_size": 13.3}}}]}